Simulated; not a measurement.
{"series": "Adsorption of the dimethylaminosilanes on Si(110), with one H on each top Si atom", "what_changes": "the number of amino groups", "about": "These values are gathered from the members' own records, and the series may have further members that aren't given here. A pair of members is compared in the methods that have both. The methods disagree on it if two put it in opposite orders, each by more than any stated margin, and it's otherwise too close to tell if one is within that margin. Signs are counted likewise. A percentage is null where the mean size is within the margin. Agreement between methods doesn't show that they're right.", "quantities": [{"quantity": "adsorption energy, in eV", "methods_and_checks": ["Plane-wave PAW DFT, with one adsorbate in a periodic slab's cell. A learned potential proposed the poses, r²SCAN+rVV10 relaxed the best, and the other functionals took its lowest structure, which they relaxed again on metals and left as it was elsewhere, so another form may be lower in them. Each value is for the lowest structure found in which the adsorbate stays whole, counted from the clean slab and the free adsorbate, and is negative for binding. A member that reacted in every start, or in effect in its lowest structure, is missing. Reactions weren't searched for and no barrier was calculated, so a member with no remark on a lower product may be only metastable too. Members can also differ in their cell, as each one's coverage shows, and unlike surfaces in their slab's thickness and in how fully they're ended."], "members": [{"member": "SiH4", "note": "0.8 per nm²; no bond to the surface; its class is unchecked against measurements", "r²SCAN+rVV10": -0.15, "rev-vdW-DF2": -0.16, "RPBE-D3": -0.15, "HSE06-D3": -0.21, "ωB97M-V": -0.19}, {"member": "SiH3(NMe2)", "note": "0.8 per nm²; no bond to the surface; its class is unchecked against measurements", "r²SCAN+rVV10": -0.35, "rev-vdW-DF2": -0.36, "RPBE-D3": -0.35, "HSE06-D3": -0.43, "ωB97M-V": -0.44}, {"member": "SiH(NMe2)3", "note": "0.8 per nm²; no bond to the surface; its class is unchecked against measurements", "r²SCAN+rVV10": -0.52, "rev-vdW-DF2": -0.51, "RPBE-D3": -0.51, "HSE06-D3": -0.64, "ωB97M-V": -0.64}], "agreement": {"margin": 0.05, "all methods": {"on_each_member's_sign": {"agree": 3, "disagree": 0}, "on_each_pair's_order": {"agree": 3, "disagree": 0}}, "rev-vdW-DF2 against r²SCAN+rVV10": {"on_each_member's_sign": {"agree": 3, "disagree": 0}, "on_each_pair's_order": {"agree": 3, "disagree": 0}, "mean_difference": -0.00333, "mean_absolute_difference_as_percent_of_the_mean_size": 2.9, "mean_absolute_difference_in_changes_between_members_as_percent_of_their_mean_size": 5.4}, "RPBE-D3 against r²SCAN+rVV10": {"on_each_member's_sign": {"agree": 3, "disagree": 0}, "on_each_pair's_order": {"agree": 3, "disagree": 0}, "mean_difference": 0.00333, "mean_absolute_difference_as_percent_of_the_mean_size": 1.0, "mean_absolute_difference_in_changes_between_members_as_percent_of_their_mean_size": 2.7}, "HSE06-D3 against r²SCAN+rVV10": {"on_each_member's_sign": {"agree": 3, "disagree": 0}, "on_each_pair's_order": {"agree": 3, "disagree": 0}, "mean_difference": -0.0867, "mean_absolute_difference_as_percent_of_the_mean_size": 25.5, "mean_absolute_difference_in_changes_between_members_as_percent_of_their_mean_size": 16.2}, "ωB97M-V against r²SCAN+rVV10": {"on_each_member's_sign": {"agree": 3, "disagree": 0}, "on_each_pair's_order": {"agree": 3, "disagree": 0}, "mean_difference": -0.0833, "mean_absolute_difference_as_percent_of_the_mean_size": 24.5, "mean_absolute_difference_in_changes_between_members_as_percent_of_their_mean_size": 21.6}}}]}